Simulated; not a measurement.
{"formula": "LiTe2F9", "space_group": "P-1", "property": "Bader charges", "method": {"name": "r²SCAN, with Bader's analysis of the density", "program": "our DFT code", "known_error": "In our tests on over 100 crystals, our DFT code's and VASP's mean charges of an element differed by 0.01 e in the median, and by about 0.3 e at most, in perchlorates, where our DFT code's match a calculation with all the electrons."}, "notes": ["Sites are numbered by element in the order of the structure's list, and are given only where an element's atoms differ by 0.05 e or more.", "A Bader charge is not an oxidation state: in a salt it's usually smaller, and in an alloy it also counts how the atoms share the space.", "Our own script averages the atoms' charges, and gives any maximum of the density on a bond between two like atoms of a non-metal or metalloid to those atoms.", "The values leave out spin–orbit coupling.", "The remaining notes are on the crystal's structure and ground state.", "The gap of a halide in r²SCAN is typically 25 to 35% too narrow, by our tests."], "structure": {"cell": {"a": 4.561, "b": 9.295, "c": 9.098, "alpha": 115.96, "beta": 100.96, "gamma": 97.43}, "sites": [["Li", "2i", 0.0228, 0.4089, 0.1028], ["Te", "2i", 0.3053, 0.2198, 0.7221], ["Te", "2i", 0.4209, 0.7416, 0.6905], ["F", "2i", 0.1298, 0.8825, 0.3913], ["F", "2i", 0.181, 0.2558, 0.9198], ["F", "2i", 0.1689, 0.4095, 0.7395], ["F", "2i", 0.2257, 0.11, 0.1488], ["F", "2i", 0.3078, 0.6005, 0.1067], ["F", "2i", 0.3203, 0.4153, 0.2995], ["F", "2i", 0.2956, 0.7486, 0.8866], ["F", "2i", 0.3341, 0.2315, 0.4706], ["F", "2i", 0.3015, 0.951, 0.7345]], "relaxed_in": "r²SCAN", "starting_structure": "a guess, made by putting other elements into another crystal's structure, and relaxing or resizing it with learned potentials"}, "values": {"mean_charges_e": {"Li": 0.93, "Te": 2.8, "F": -0.72}, "charges_of_unlike_sites_e": {"F1": -0.72, "F2": -0.71, "F3": -0.71, "F4": -0.66, "F5": -0.77, "F6": -0.76, "F7": -0.73, "F8": -0.74, "F9": -0.72}, "mean_basin_volumes_Å3": {"Li": 3.1, "Te": 15.9, "F": 14.5}}, "ground_state": {"method": "r²SCAN", "program": "our DFT code", "energy_above_hull_meV_per_atom": 10, "magnetic_order": "none"}, "run_times": {"this_property": ["Our DFT code, r²SCAN single point with Bader charges (24 atoms, 128 k-points): 32 s on 16 vCPUs (Intel Xeon)."]}}